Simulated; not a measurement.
{"material": "amorphous Al₅₈Si₄₂ oxide", "family": "silicate, aluminate and oxynitride glasses", "design": {"Al": 58, "Mg": 0, "Sr": 0, "La": 0, "Y": 0, "Sc": 0, "Ta": 0, "Ti": 0, "nitrogen": 0}, "nominal_atomic_percent": {"Al": 21.4, "Si": 15.5, "O": 63.1}, "method": "One small cell of this glass, which a learned potential quenched from the melt. r²SCAN in the DFT code relaxed the atoms without spin, in a cell whose volume the potential had set, and HSE06 was run on the result. A gap lies between a cell's highest filled and lowest empty levels at Γ, so tail and defect states count. The formation energy is from the elements' crystals and O₂ and N₂ molecules, with no correction. The quench is many orders of magnitude faster than any real melt's, and the glass has no hydrogen or pores, so a deposited film may be denser or lighter. This composition may crystallise or unmix when it is really melted.", "check_against_measurements": "None of these values has been checked against measurements.", "atoms_in_the_cell": {"Al": 18, "O": 53, "Si": 13}, "shows_crystalline_order": false, "formation_energy_ev_per_atom": -3.01, "r2scan_gap_ev": 4.196, "hse06_gap_ev": 5.319, "relaxation": {"converged": true, "steps": 6, "energy_change_ev": -0.09, "largest_force_left_ev_per_angstrom": 0.047}, "structure_from_the_learned_potential": {"cubic_cell_side_angstrom": 10.306, "positions_angstrom": {"Al": [[0.921, 3.223, 2.742], [7.088, 2.577, 9.711], [3.183, 4.695, 3.358], [5.352, 5.184, 5.991], [8.255, 5.332, 4.029], [5.538, 0.312, 9.75], [1.069, 8.746, 6.48], [8.063, 3.82, 1.562], [3.346, 8.604, 7.866], [8.675, 8.139, 2.619], [9.12, 1.674, 7.137], [9.998, 3.898, 9.067], [10.105, 4.579, 6.499], [0.63, 6.556, 3.096], [4.719, 4.178, 0.695], [3.507, 1.511, 3.391], [8.917, 2.673, 4.07], [6.026, 6.003, 2.976]], "O": [[1.299, 5.248, 5.999], [6.584, 10.242, 2.882], [10.111, 3.091, 7.43], [7.633, 2.388, 7.878], [9.177, 9.594, 3.503], [0.44, 9.68, 0.006], [7.649, 2.366, 2.768], [10.182, 7.611, 6.934], [1.543, 5.074, 2.755], [5.366, 9.116, 4.918], [5.406, 6.239, 7.344], [3.918, 7.576, 9.049], [4.488, 5.072, 9.571], [0.637, 7.17, 9.542], [6.122, 1.026, 6.216], [2.776, 0.237, 2.457], [6.29, 6.844, 9.902], [9.269, 6.718, 3.736], [3.7, 5.504, 4.997], [6.751, 7.661, 3.201], [5.031, 2.027, 2.657], [1.849, 1.435, 9.301], [8.869, 1.306, 5.399], [3.461, 2.993, 0.577], [8.714, 3.368, 10.186], [4.581, 5.14, 2.331], [4.515, 8.581, 2.416], [0.082, 7.647, 1.801], [8.925, 4.158, 5.218], [7.979, 8.337, 1.031], [6.692, 1.196, 0.603], [9.493, 3.918, 2.788], [0.134, 1.756, 3.697], [7.475, 5.255, 2.386], [6.419, 3.682, 0.624], [3.787, 0.933, 5.001], [2.581, 7.644, 6.522], [9.608, 5.391, 8.079], [4.121, 10.105, 0.226], [5.506, 3.56, 6.586], [1.31, 4.012, 9.573], [1.751, 9.455, 8.013], [2.613, 3.034, 3.519], [4.337, 9.831, 7.241], [0.715, 9.986, 5.384], [6.605, 9.391, 9.254], [0.986, 2.423, 1.242], [1.761, 7.184, 4.248], [5.529, 1.846, 8.771], [9.863, 0.507, 8.138], [2.398, 8.275, 1.009], [8.46, 7.672, 8.842], [6.481, 5.467, 4.648]], "Si": [[3.429, 9.438, 1.507], [1.978, 2.736, 0.028], [6.076, 2.243, 7.249], [5.766, 8.948, 3.37], [5.028, 6.421, 8.929], [2.33, 6.364, 5.505], [9.81, 7.017, 8.366], [7.319, 8.117, 9.904], [0.884, 8.197, 0.486], [0.882, 0.201, 8.977], [6.424, 1.394, 2.235], [9.941, 0.334, 4.423], [4.837, 0.072, 5.827]]}}, "structure_relaxed_by_dft": {"cubic_cell_side_angstrom": 10.306, "positions_angstrom": {"Al": [[0.922, 3.236, 2.742], [7.086, 2.557, 9.725], [3.185, 4.684, 3.354], [5.369, 5.192, 5.994], [8.291, 5.311, 3.969], [5.531, 0.297, 9.747], [1.083, 8.748, 6.464], [8.037, 3.813, 1.556], [3.348, 8.595, 7.883], [8.674, 8.15, 2.596], [9.115, 1.666, 7.14], [10.001, 3.898, 9.062], [10.106, 4.583, 6.501], [0.648, 6.592, 3.101], [4.704, 4.171, 0.661], [3.499, 1.494, 3.397], [8.909, 2.663, 4.079], [6.021, 5.994, 2.958]], "O": [[1.284, 5.251, 5.954], [6.57, 10.234, 2.913], [10.104, 3.087, 7.428], [7.626, 2.373, 7.89], [9.206, 9.598, 3.489], [0.462, 9.675, 0.0], [7.635, 2.37, 2.779], [10.198, 7.617, 6.925], [1.533, 5.084, 2.778], [5.397, 9.083, 4.961], [5.398, 6.269, 7.325], [3.919, 7.565, 9.062], [4.516, 5.05, 9.522], [0.652, 7.167, 9.539], [6.111, 1.018, 6.234], [2.747, 0.238, 2.461], [6.301, 6.861, 9.879], [9.28, 6.727, 3.737], [3.693, 5.516, 4.983], [6.738, 7.645, 3.199], [5.024, 2.009, 2.664], [1.83, 1.45, 9.31], [8.867, 1.295, 5.395], [3.432, 3.012, 0.594], [8.713, 3.364, 10.189], [4.58, 5.131, 2.315], [4.498, 8.582, 2.466], [0.076, 7.647, 1.786], [8.911, 4.157, 5.224], [7.963, 8.368, 1.021], [6.699, 1.175, 0.613], [9.466, 3.94, 2.819], [0.129, 1.769, 3.7], [7.484, 5.289, 2.337], [6.408, 3.673, 0.625], [3.797, 0.881, 4.992], [2.594, 7.635, 6.529], [9.624, 5.4, 8.075], [4.143, 10.091, 0.268], [5.528, 3.569, 6.6], [1.308, 4.023, 9.567], [1.751, 9.45, 8.01], [2.608, 3.029, 3.52], [4.338, 9.829, 7.264], [0.743, 10.012, 5.383], [6.616, 9.41, 9.214], [0.954, 2.448, 1.241], [1.737, 7.252, 4.271], [5.519, 1.86, 8.794], [9.854, 0.493, 8.135], [2.404, 8.256, 1.03], [8.48, 7.678, 8.841], [6.486, 5.431, 4.618]], "Si": [[3.42, 9.426, 1.539], [1.955, 2.749, 0.029], [6.064, 2.239, 7.268], [5.763, 8.933, 3.401], [5.039, 6.423, 8.917], [2.326, 6.386, 5.492], [9.827, 7.029, 8.364], [7.324, 8.133, 9.879], [0.896, 8.195, 0.479], [0.885, 0.2, 8.973], [6.415, 1.381, 2.241], [9.962, 0.336, 4.417], [4.846, 0.045, 5.84]]}}, "run_times": ["a learned potential's quench at 7 K/ps in LAMMPS, 4 melts to a run, 4 runs (401 atoms): 2,951 to 3,167 s each on 4 vCPUs (Intel Xeon).", "a learned potential's quench of 6 small cells in LAMMPS (84 atoms): 207 s on 4 vCPUs (AMD EPYC).", "r²SCAN relaxation, 6 runs (84 atoms): 24 to 88 s each on 16 vCPUs (Intel Xeon).", "r²SCAN single point, 6 runs (84 atoms): 7 to 12 s each on 16 vCPUs (Intel Xeon).", "HSE06 single point, 6 runs (84 atoms): 19 to 33 s each on 16 vCPUs (Intel Xeon)."]}